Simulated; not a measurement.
{"title": "Diffusion of Pd through hexagonal MoC, as an interstitial", "series": ["Guests in hexagonal MoC, between the sites", "Pd in conducting carbides, between the sites"], "method": "Plane-wave PAW DFT in our DFT code, in a neutral periodic cell of the ideal crystal, of fixed size, at 0 K, with no zero-point energy or spin–orbit coupling. The learned potential PET-OMat-S 1.0 proposed starting structures, and gives none of the values. r²SCAN relaxed them with quicker settings: a 2×2×2 k-mesh, a smearing of 0.2 eV, coarser grids, larger cores for a host's late metals, and plane waves that fade out around 390 eV. r²SCAN's energies are single points at those structures, on a 6×6×6 mesh (interpolated from a coarser one) with that cutoff at 450 eV and a search for lower electronic and magnetic states, and are extrapolated from a smearing of 0.1 eV to none. PBEsol, RPBE and optB86b-vdW gave single points on the coarse mesh, with spin only where r²SCAN has moments and with those structures stretched to each one's own lattice, and take r²SCAN's correction for the mesh.", "search": "The potential found 11 forms and tried 85 paths between them. r²SCAN then made 18 relaxations, screened the saddles that could matter by single points, and made 12 climbing-image elastic bands, from bent starts. No saddle's vibrations were calculated. The search lets the guest push out a host atom that stays near, but adds no other defect to the ideal crystal. This is diffusion through the perfect lattice, while in a real film grain boundaries are often much faster.", "definitions": "The migration barrier is the highest saddle of the lowest path found on which the guest can travel without end, over the defect's lowest form. The highest saddle over the guest's own element is the solution energy plus the barrier. The guest comes from face-centred cubic Pd. The host's formation energy takes its carbon from diamond. A relaxation volume is by how much the defect would swell the crystal at a fixed shape (which the bulk modulus also assumes), and directions are on the conventional cell's three axes.", "known_errors": "Interstitials' barriers in compounds haven't been checked against measurements. In tests, a final mesh 1.6 times as dense moved 9 barriers by 0.01 eV on average (0.4% of their size, and 0.03 eV at most), and 21 vacancies' formation energies by 0.03 eV on average (1.4% of their size, and 0.13 eV at most). Cells of twice the size moved 14 barriers by 0.09 eV on average (3.0% of their size, and 0.39 eV at most), and 12 vacancies' formation energies by 0.07 eV on average (2.3% of their size, and 0.29 eV at most). VASP in our DFT code's place moved 7 barriers by 0.01 eV on average (0.3% of their size, and 0.02 eV at most), and 4 vacancies' formation energies by 0.01 eV on average (0.3% of their size, and 0.02 eV at most). The search can miss a lower path or form. Of 53 routes that a test searched again, twice as hard and with other potentials, 4 ended with a saddle or a resting form over 0.1 eV lower, and 2 with one that much higher, by up to 23% of the barrier. ", "host": {"name": "hexagonal MoC", "structure": "WC type", "space_group": "P-6m2 (187)", "r²SCAN lattice constants, Å": [2.912, 2.912, 2.817], "r²SCAN bulk modulus, GPa": 365, "supercell": "128 sites, at least 11.27 Å from their images", "formation energy, eV per atom": {"r²SCAN": -0.21, "PBEsol": -0.23, "RPBE": -0.18, "optB86b-vdW": -0.23}, "r²SCAN mean Bader charges, e": {"Mo": 1.34, "C": -1.34}, "r²SCAN chemical potentials, in eV from the pure elements'": {"Mo-rich": {"Mo": 0.0, "C": -0.43}, "C-rich": {"Mo": -0.43, "C": 0.0}}}, "values": {"migration barrier, eV": {"r²SCAN": 1.71, "PBEsol": 1.72, "RPBE": 1.6, "optB86b-vdW": 1.66}, "solution energy, eV": {"r²SCAN": 9.56, "PBEsol": 9.31, "RPBE": 9.25, "optB86b-vdW": 9.33}, "highest saddle over the guest's own element, eV": {"r²SCAN": 11.26, "PBEsol": 11.03, "RPBE": 10.85, "optB86b-vdW": 10.99}, "directions": "That barrier is for travel within the (0 0 1) plane or any equivalent.", "migration barrier in all three dimensions, eV": {"r²SCAN": 3.0, "PBEsol": 3.37, "RPBE": 2.97, "optB86b-vdW": 3.14}, "with the guest never resting on a host atom's site": {"lowest such form over the lowest of all, eV": {"r²SCAN": 0.98, "PBEsol": 1.17, "RPBE": 0.97, "optB86b-vdW": 1.03}, "migration barrier from that form, eV": {"r²SCAN": 2.43, "PBEsol": 2.62, "RPBE": 2.41, "optB86b-vdW": 2.53}}, "agreement": "r²SCAN, PBEsol, RPBE and optB86b-vdW put the migration barrier from 1.60 to 1.72 eV, a spread of 7% of r²SCAN's value."}, "rates": {"about": "Each is log₁₀ of a rate in s⁻¹, as ν exp(−E/kT) with that functional's energy. ν is 5.9 THz, the frequency in a sine-shaped well of the limiting hop's r²SCAN height, length and mass. That leaves out the entropy and the number of equivalent hops, which can add two or more decades, and an error of 0.1 eV is 0.75 decades at 400 °C.", "one interstitial's passages over the highest saddle": {"100 °C": {"r²SCAN": -10.3, "PBEsol": -10.4, "RPBE": -8.8, "optB86b-vdW": -9.6}, "400 °C": {"r²SCAN": -0.0, "PBEsol": -0.1, "RPBE": 0.8, "optB86b-vdW": 0.3}, "800 °C": {"r²SCAN": 4.8, "PBEsol": 4.7, "RPBE": 5.3, "optB86b-vdW": 5.0}}}, "the lowest form, in r²SCAN": {"form": "The guest is on a site of C, 0.23 Å from its centre. An atom of C (2.0 Å from the guest) lies off the sites, 1.55 Å from an atom of C.", "guest's nearest atoms' distances, Å": {"C": [2.01], "Mo": [2.34, 2.34, 2.4, 2.4, 2.48, 2.48]}, "guest's Bader charge, e": -0.42, "guest's Bader volume, Å³": 12.7, "guest's moment, μB": 0.0, "relaxation volume, Å³": 18.9, "atoms around the guest (x y z from it, Å)": "C 1.80 -0.90 0.00; Mo -1.41 1.06 -1.53; Mo -1.41 1.06 1.53; Mo 0.25 -1.80 1.56; Mo 0.25 -1.80 -1.56; Mo 1.72 0.97 1.51; Mo 1.72 0.97 -1.51; C -2.71 0.12 0.00; C -1.19 -2.50 0.00; C 0.20 0.08 2.83; C 0.20 0.08 -2.83; C -1.29 2.64 0.00; C 1.76 -2.45 0.00; C 1.68 2.58 0.00; C 3.08 -0.01 0.00; Mo -2.67 -1.61 1.41; Mo -2.67 -1.61 -1.41"}, "the highest saddle, in r²SCAN": {"on a hop in which": "an atom of C moves 1.48 Å and the guest moves 1.4 Å", "guest's nearest atoms' distances, Å": {"C": [2.05, 2.06, 2.1], "Mo": [2.33, 2.33, 2.39, 2.39, 2.61, 2.61]}, "guest's Bader charge, e": -0.37, "guest's Bader volume, Å³": 12.5, "guest's moment, μB": 0.0, "relaxation volume, Å³": 21.1, "atoms around the guest (x y z from it, Å)": "C 0.90 1.84 0.00; C -0.44 -2.01 0.00; C -2.01 0.62 0.00; Mo 1.20 -1.24 1.57; Mo 1.20 -1.24 -1.57; Mo -0.49 1.69 1.61; Mo -0.49 1.69 -1.62; Mo -1.90 -1.07 1.43; Mo -1.90 -1.07 -1.43; C 1.09 0.65 2.83; C 1.09 0.65 -2.83; C 2.56 -1.92 0.00; C -0.31 3.19 0.00; Mo 2.53 1.55 1.41; Mo 2.53 1.55 -1.41; C -0.37 -1.91 2.85; C -0.37 -1.91 -2.85; C -1.87 0.65 2.86; C -1.87 0.65 -2.86"}, "path": {"about": "Energies here are r²SCAN's with the quicker settings, over form A, which is the lowest with the final ones. These hops can be repeated without end, and each round advances the guest by 2.52 Å along [1 2 0] on average.", "forms": {"A": {"energy, eV": 0.0, "form": "The guest is on a site of C, 0.23 Å from its centre. An atom of C (2.0 Å from the guest) lies off the sites, 1.55 Å from an atom of C."}, "B": {"energy, eV": 0.99, "form": "The guest lies off the sites, 1.6 Å from the nearest."}}, "hops": [{"from": "A", "to": "B", "in which": "an atom of C moves 1.48 Å and the guest moves 1.4 Å", "top, eV": 1.67}, {"from": "B", "to": "B", "in which": "an atom of C moves 0.54 Å", "top, eV": 1.06}, {"from": "B", "to": "A", "in which": "an atom of C moves 1.48 Å and the guest moves 1.4 Å", "top, eV": 1.67}]}, "run_times": ["r²SCAN relaxation of the perfect supercell, in our DFT code (128 atoms): 54 s on 16 vCPUs (AMD EPYC).", "r²SCAN single points at the full cutoff, on the fine mesh with a search for lower electronic states, and on the coarse mesh, in our DFT code (128 atoms): 450 s on 16 vCPUs (AMD EPYC).", "single points in PBEsol, RPBE, optB86b-vdW, in our DFT code (128 atoms): 96 s on 8 vCPUs (AMD EPYC).", "relaxations of a reference crystal or molecule in each functional, in our DFT code, 8 runs (1 to 8 atoms): 5 to 15 s each on 8 vCPUs (AMD EPYC, Intel Xeon).", "a search for forms and paths with the learned potential PET-OMat-S 1.0, which only proposes structures (129 atoms): 2,494 s on 8 vCPUs (Intel Xeon).", "a stretch of the search for the lowest path, which is many r²SCAN relaxations and elastic bands, in our DFT code (129 atoms): 434 s on one H100.", "r²SCAN single points at the full cutoff, on the fine mesh with a search for lower electronic states, and on the coarse mesh, in our DFT code, 5 runs (129 atoms): 29 to 40 s each on one H100.", "single points in PBEsol, RPBE, optB86b-vdW, in our DFT code (129 atoms): 49 s on one H100."]}